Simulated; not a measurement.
{"title": "A surface atom hands back one end group and leaves with two (the surface: Si(100)-(2×1), with one Cl on each dimer atom; the site: 1; the atom's end groups: Cl₃; the atom's bonds to the solid: 1; the earlier steps: 2 × Cl₂; the reacting element: Sn; the group that moves: Cl)", "sort": "a surface atom hands back one end group and leaves with two", "series": [{"series": "A surface atom hands back one end group and leaves with two (the surface: Si(100)-(2×1), with one Cl on each dimer atom; the site: 1; the atom's end groups: Cl₃; the atom's bonds to the solid: 1; the earlier steps: 2 × Cl₂; the group that moves: Cl)", "what_changes": "the reacting element", "here": "Sn"}, {"series": "A surface atom hands back one end group and leaves with two (the surface: Si(100)-(2×1), with one X on each dimer atom; the site: 1; the atom's end groups: X₃; the atom's bonds to the solid: 1; the earlier steps: 2 × X₂; the reacting element: Sn; the group that moves: X)", "what_changes": "the halogen X", "here": "Cl"}], "method": "The structures were to be converged with r²SCAN+rVV10 on a slab, in VASP 6.6.1, after any search for them with a learned potential.", "no_result": "The step wasn't searched, since the product of the earlier step (*Si)₂SnCl₂ + Cl₂(g) → (*Si)SnCl₃ + *SiCl rearranged as it relaxed. ", "run_times": ["r²SCAN+rVV10 relaxation in VASP, with the learned potential PET-MAD choosing the steps, 2 runs (80 atoms): 645 to 1,902 s each on 16 vCPUs (AMD EPYC).", "r²SCAN+rVV10 single point in VASP, after a rough start in RPBE, 9 runs (80 to 84 atoms): 290 to 1,840 s each on 32 vCPUs (AMD EPYC, Intel Xeon).", "search for the lowest product with the learned potential PET-MAD and D3(BJ), 3 runs (82 to 84 atoms): 165 to 273 s each on 16 vCPUs (AMD EPYC, Intel Xeon).", "r²SCAN+rVV10 relaxation of a molecule in VASP, with the learned potential PET-MAD choosing the steps (2 atoms): 92 s on 8 vCPUs (AMD EPYC).", "r²SCAN+rVV10 single point of a molecule in VASP, after a rough start in RPBE (2 atoms): 130 s on 8 vCPUs (AMD EPYC).", "r²SCAN+rVV10 relaxation in VASP, with the learned potential PET-MAD choosing the steps, 7 runs (82 to 84 atoms): 230 to 1,062 s each on 32 vCPUs (AMD EPYC, Intel Xeon)."]}